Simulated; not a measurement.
{"formula": "K4EuGe2Se6", "space_group": "C2", "property": "orbital make-up of the electronic states", "method": {"name": "r²SCAN+rVV10, with Löwdin's projections of the states", "program": "our DFT code", "known_error": "In our tests on 61 crystals, our DFT code and VASP agreed within 0.05 eV on a centre and 1 point on a share nine times in ten, but another choice of orbitals often changes a share by 10 to 60% of itself, and typically moves a centre by 0.1 eV, or by 0.3 for an early metal's d and 0.7 for a metal's p."}, "notes": ["Our DFT code projects the states on free atoms' orbitals, made orthogonal by Löwdin's method, and our own script averages over energy, so counts and shares are approximate.", "A shell's centre is the mean energy of the middle 80% of its filled states, over all its element's atoms, and its marks are the means around their 10% and 90% points. Its count includes its share of the bonds, so a formally empty shell has one too.", "Energies are from the valence-band top, and states are counted down to −12 eV, or −17 for K 3p, Eu 5d, Ge 4s, Ge 4p and Se 4p. A shell may have gaps between its marks, so its centre is a mean and needn't be a level. Weight in a distant band can pull a mark far out, and the centre too.", "The shares of the highest filled and the lowest empty state are means over any states that are degenerate with them. Those within 0.3 eV can differ, since a flatter band nearby can outweigh that state.", "The rest of the states lies in shells that aren't named, such as most elements' outer s, or in no orbital, as between the atoms. Most metals' empty p shells aren't projected on, so their neighbours' counts and shares take in part of that weight.", "The d shell of Eu is wide enough to take in part of the neighbours' states, so its weight in the filled states can be too high.", "These states are calculated without spin–orbit coupling, which would split Eu 4f and Se 4p.", "The remaining notes are on the crystal's structure and ground state.", "r²SCAN can make the volume of a compound of divalent Eu 5% too small.", "r²SCAN puts europium's filled 4f states too high, so the real gap may be much wider than r²SCAN's.", "r²SCAN+rVV10 can choose the wrong magnetic order, or give one to a crystal that really has none."], "caution": "The crystal's structure or ground state is in some doubt; see the notes after the results.", "structure": {"cell": {"a": 7.418, "b": 12.792, "c": 8.556, "beta": 106.7}, "sites": [["K", "2a", 0, 0, 0], ["K", "2a", 0, 0.3081, 0], ["K", "2a", 0, 0.6428, 0], ["K", "2b", 0, 0.1515, 0.5], ["Eu", "2b", 0, 0.482, 0.5], ["Ge", "4c", 0.0486, 0.8184, 0.6485], ["Se", "4c", 0.2129, 0.658, 0.728], ["Se", "4c", 0.2266, 0.8293, 0.2631], ["Se", "4c", 0.2487, 0.9655, 0.7334]], "relaxed_in": "r²SCAN+rVV10", "starting_structure": "a guess, made by putting other elements into another crystal's structure, and relaxing or resizing it with learned potentials"}, "values": {"filled_shells": {"K 3p": {"electrons_per_atom": 6.0, "centre_eV": -15.05, "lower_mark_eV": -15.3, "upper_mark_eV": -14.5}, "Eu 5d": {"electrons_per_atom": 1.3, "centre_eV": null, "lower_mark_eV": null, "upper_mark_eV": -2.5}, "Eu 4f": {"electrons_per_atom": 6.9, "centre_eV": -0.05, "lower_mark_eV": -0.1, "upper_mark_eV": 0.0}, "Ge 4s": {"electrons_per_atom": 1.3, "centre_eV": -10.56, "lower_mark_eV": -15.0, "upper_mark_eV": -6.9}, "Ge 4p": {"electrons_per_atom": 2.3, "centre_eV": null, "lower_mark_eV": null, "upper_mark_eV": -3.5}, "Se 4p": {"electrons_per_atom": 4.8, "centre_eV": -3.37, "lower_mark_eV": -5.6, "upper_mark_eV": -2.4}}, "shares_within_0.3_eV_of_the_valence_band_top_percent": {"Eu 4f": 98, "Se 4p": 1}, "shares_within_0.3_eV_of_the_conduction_band_bottom_percent": {"Se 4p": 48, "Ge 4s": 30, "Eu 5d": 2, "Eu 4f": 2, "Ge 4p": 1, "the rest": 18}, "shares_of_the_highest_filled_state_percent": {"Eu 4f": 97, "Se 4p": 2}, "shares_of_the_lowest_empty_state_percent": {"Se 4p": 38, "Ge 4s": 27, "Eu 4f": 3, "Ge 4p": 1, "the rest": 31}, "other_spins_edge_below_the_valence_band_top_eV": 2.07, "other_spins_edge_above_the_conduction_band_bottom_eV": 0.02, "top_and_bottom_have_opposite_spins": false}, "ground_state": {"method": "r²SCAN+rVV10", "program": "our DFT code", "energy_above_hull_meV_per_atom": 0, "magnetic_order": "ferromagnetic", "kind_of_order_is_decided_in_this_method": false}, "notes_on_the_results": {"notes": ["Part of Eu 5d lies far down, among the s bands, which pull its lower mark down to −14.1 eV, and can pull its centre too, which comes out at −5.20 eV, so neither is given as a value.", "Part of Ge 4p lies far down, among the s bands, which pull its lower mark down to −13.7 eV, and can pull its centre too, which comes out at −6.38 eV, so neither is given as a value.", "The highest energy at which K 3p holds most of the states is −14.45 eV, and the next band begins 0.10 eV above that.", "The remaining notes are on the crystal's structure and ground state.", "The magnetic order is undecided, since the lowest states are too close to rank with confidence. The spins lie 7.4 Å or more apart and hardly couple, so they would be paramagnetic at all but the lowest temperatures."]}, "run_times": {"this_property": ["Our DFT code, r²SCAN+rVV10 single point with density of states (13 atoms, 100 k-points, 567-point k-mesh for the density of states, spin-polarised): 5.5 min on 16 vCPUs (Intel Xeon)."]}}